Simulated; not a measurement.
{"reaction": "Ta(CH3)3I2 + Al(CH3)3 → Ta(CH3)4I + Al(CH3)2I", "what": "Exchange of ligands in the gas: I on Ta changes places with CH3 on the Al of Al(CH3)3.", "about": "One reaction of two uncharged molecules in the gas. The first is a precursor for atomic layer or chemical vapour deposition, a fragment of one or the product of its earlier exchanges, and the other a co-reactant, etchant, by-product or radical that it may meet. Such reactions run where doses overlap, and are only analogues of those on a surface. The reaction was listed by rule, so the same pair may react faster in another way, and its molecules may never have been made. Each is taken as a monomer, though some, such as BH3 and many of Al's, dimerise. Formulas show which atoms are joined, and no multiple bonds.", "method": {"program": "PySCF 2.15.1, in Gaussian basis sets with density fitting. Elements beyond Kr have scalar-relativistic core potentials, and lighter ones no relativity.", "search": "The learned potential OrbMol-v2 searched each molecule's shapes, conformers and spins. It sought the path from random guesses with the bonds half made, and by drawing the free molecules together, and followed each saddle down on both sides. Isomers of one complex are taken to interconvert freely.", "structures": "The lowest few forms of each molecule and the lowest path's saddles were relaxed in ωB97X-D3(BJ), in def2-TZVP with def2-SVP on C and H. So were that path's intermediates, and the reactants' complex and the deepest one where the potential binds them by over 34 kJ/mol, in one whole spin. That functional also gave the harmonic vibrations (by finite differences), the dipoles, the Mayer bond orders and the Hirshfeld charges, whose free atoms are spherical, spin-restricted Hartree–Fock ones.", "energies": "Single points on those structures in def2-TZVPD, with no counterpoise correction. ωB97M-V is the main method, and each molecule has the spin that is lowest in it. Open shells are unrestricted, and so is a singlet saddle, pair's complex or molecule with a partly filled d shell, where ωB97X-D3(BJ) finds that lower. Those states were tested for stability only in that functional, from which the others start. The d⁰ molecules of Cr, Ru and Os were tested too, unless a doubt says otherwise, but are taken as open shells only where all four functionals prefer that by 8 kJ/mol or more, since exact exchange favours it. Other singlet molecules are restricted and untested. r²SCAN has no exact exchange, and usually puts barriers too low. Spin–orbit coupling is left out, but for the levels of free O, OH and halogen atoms, which are from separate first-order PBE0 runs in our DFT code.", "CCSD(T)": "On restricted Hartree–Fock orbitals with a frozen core, in def2-TZVPP, plus MP2's change on going to def2-QZVPP. It isn't extrapolated to a complete basis. Transition metals' outer s and p shells, and the d shells of Ga to Br and In to I, are correlated in these valence bases with no counterpoise correction, which overbinds their saddles and complexes (by up to 26 kJ/mol, or 39%, in a few tests in MP2).", "thermal_terms": "Ideal gases at 1 bar, of rigid rotors with unscaled harmonic vibrations, each in one conformer. The entropy of modes under about 100 cm⁻¹ is damped by Grimme's formula. All the methods share these terms.", "rates": "Transition-state theory from the free reactants over each saddle, with Eckart's tunnelling. That is in series with their meeting, as hard spheres 5 Å across, and with the products' parting, by detailed balance with such a meeting (or for a single product, with its falling apart at kT/h). They're forward rates, in the limit of high pressure, with any complex in a steady state. An error of 10 kJ/mol changes one eightfold at 300 °C. The shared entropies' error can be tenfold too, and isn't in the spread."}, "known_errors": ["Against measurements on small molecules, ωB97M-V missed three of our five marks. Its reaction enthalpies are off by 7 kJ/mol on average (8%) in 27 cases with no transition metal, which passed, and by 20 (24%) in 14 with one, which missed. Its 16 rates of abstraction are off threefold on average, which passed. Its 12 other rates are off twentyfold, and their changes between like cases by 106%, which missed. The worst are its only two of transition metals: Ti(NMe2)4 with NH3 is ten million times too slow, for no known reason, and Fe(CO)4 with H2, which changes spin, 20,000 times too fast. Its 20 activation energies are off by 7 kJ/mol (42%), which missed. In that order CCSD(T), which lacks that Ti case, is off by 6%, 16%, elevenfold, eightfold and 21%. Four more cases have no calculated rate. Nearly all the rates are of silanes and germanes, and none is of Mo, W, Ru, Rh or Ir, nor of an exchange between centres, a silylation, an addition to an oxo or a transfer of O.", "In 47 random cases with a rate, most of them small, a separate search from other random starts gave one over ten times higher in 1 (2%), by 300,000 times, and over ten times lower in 2.", "DFT refines only the potential's lowest saddle for a stage, unless that fails. "], "molecules": {"Ta(CH3)3I2": {"spin": "singlet", "reacting_bonds": ["Ta–I 2.67 Å, order 1.14"], "charges_e": ["Ta +0.61"], "dipole_D": 0.12, "symmetry_number": 6}, "Al(CH3)3": {"spin": "singlet", "reacting_bonds": ["Al–C 1.96 Å, order 1.05"], "dipole_D": 0.01, "symmetry_number": 6}, "Ta(CH3)4I": {"spin": "singlet", "reacting_bonds": ["Ta–C 2.15 Å, order 1.11"], "charges_e": ["Ta +0.69"], "dipole_D": 2.3, "symmetry_number": 1}, "Al(CH3)2I": {"spin": "singlet", "reacting_bonds": ["Al–I 2.47 Å, order 1.13"], "charges_e": ["Al +0.53"], "dipole_D": 2.25, "symmetry_number": 2}}, "reaction_enthalpy_at_298_K_kJ_mol": {"ωB97M-V": 2.2, "PW6B95-D3(BJ)": 12.6, "PBE0-D3(BJ)": 9.1, "r²SCAN-D4": 7.1, "CCSD(T)": 11.3, "range": "10.4 kJ/mol, 123% of their mean size", "signs": "agree"}, "of_which_zero_point_kJ_mol": -0.1, "reaction_entropy_at_298_K_J_mol_K": 22.9, "ωB97M-V_reaction_free_energy_at_1_bar_kJ_mol": {"100 °C": -6.7, "200 °C": -9.6, "300 °C": -12.6, "400 °C": -15.7}, "paths": [{"whole_spin": "singlet", "tries": 128, "path": "The lowest found. A lower one may exist.", "stages": [{"saddle_between": "the reactants' complex and the products' complex, by descents in DFT", "imaginary_mode_cm-1": "37i", "enthalpy_over_the_free_reactants_at_298_K_kJ_mol": {"ωB97M-V": -16.8, "PW6B95-D3(BJ)": -20.6, "PBE0-D3(BJ)": -16.1, "r²SCAN-D4": -11.0, "range": "9.6 kJ/mol, 60% of their mean size", "signs": "agree"}, "of_which_zero_point_kJ_mol": 8.6, "entropy_at_298_K_J_mol_K": -197.0, "parting": ["Ta–I 2.75 Å, order 0.93", "Al–C 1.98 Å, order 0.98"], "forming": ["Ta–C 3.55 Å, order 0.09", "Al–I 2.83 Å, order 0.34"], "charge_on_the_first_reactants_atoms_e": 0.27, "structure_Å": "Ta 0.00 0.00 0.00; C -1.65 -0.16 1.35; H -1.52 0.49 2.22; H -2.57 0.14 0.81; H -1.78 -1.20 1.69; C -0.41 0.89 -1.91; H -0.29 0.21 -2.76; H 0.18 1.80 -2.10; H -1.47 1.17 -1.84; C -0.02 2.06 0.62; H 0.13 2.13 1.71; H -0.93 2.61 0.35; H 0.84 2.54 0.12; I -1.02 -2.32 -1.06; I 2.22 -0.65 1.20; Al 1.12 -2.45 -2.91; C 2.40 -1.02 -2.40; H 2.05 -0.04 -2.03; H 2.92 -0.78 -3.35; H 3.17 -1.38 -1.70; C 0.05 -2.13 -4.52; H -0.74 -2.89 -4.65; H 0.70 -2.19 -5.42; H -0.43 -1.14 -4.56; C 1.69 -4.28 -2.47; H 2.55 -4.58 -3.09; H 2.02 -4.37 -1.41; H 0.89 -5.02 -2.63"}], "lowest_complexes_found": [{"what": "the products' complex", "enthalpy_over_the_free_reactants_at_298_K_kJ_mol": {"ωB97M-V": -69.9, "PW6B95-D3(BJ)": -68.4, "PBE0-D3(BJ)": -66.2, "r²SCAN-D4": -52.1, "range": "17.8 kJ/mol, 28% of their mean size", "signs": "agree"}, "entropy_at_298_K_J_mol_K": -198.1, "parting": ["Ta–I 2.92 Å, order 0.61", "Al–C 5.28 Å, order 0.00"], "forming": ["Ta–C 2.16 Å, order 1.09", "Al–I 2.62 Å, order 0.64"], "other_bonds_between_the_two": ["I–Al 2.62 Å, order 0.64"], "charge_on_the_first_reactants_atoms_e": 0.15}]}], "rates": {"°C": [100, 200, 300, 400], "log10_rate_constant_cm3_per_molecule_and_s": {"ωB97M-V": [-14.3, -14.5, -14.5, -14.5], "PW6B95-D3(BJ)": [-13.7, -14.0, -14.2, -14.2], "PBE0-D3(BJ)": [-14.4, -14.5, -14.6, -14.6], "r²SCAN-D4": [-15.1, -15.1, -15.1, -15.0], "range": [1.4, 1.1, 0.9, 0.8]}, "ωB97M-V_log10_chance_per_collision": [-4.7, -4.9, -5.1, -5.1], "ωB97M-V_limited_at_300_°C_by": "a saddle", "ωB97M-V_tunnelling_factor_at_the_highest_saddle": [1.0, 1.0, 1.0, 1.0]}, "doubts": ["Some of these results are doubtful; see the notes after them."], "notes_on_the_results": {"doubts": ["DFT didn't confirm the potential's lowest saddle for a stage of the singlet path, so the one given is from its next, which was up to 39 kJ/mol higher.", "Its highest saddle lies below the free reactants in electronic energy, where transition-state theory overstates the rate. No barrier was sought on the way into the complex before it."]}, "run_times": ["search over shapes, conformers and spins, with the learned potential OrbMol-v2, 4 runs (10 to 18 atoms): 20 to 37 s each on 4 vCPUs (AMD EPYC).", "ωB97X-D3(BJ) relaxations and vibrations, and single points in four functionals, in PySCF, 2 runs (15 to 18 atoms): 793 to 998 s each on 8 vCPUs (AMD EPYC).", "ωB97X-D3(BJ) relaxations and vibrations, and single points in four functionals, in PySCF, 2 runs (10 to 13 atoms): 277 to 320 s each on 4 vCPUs (AMD EPYC).", "search for a reaction's path, with the learned potential OrbMol-v2, 2 runs (28 atoms): 1,216 to 1,495 s each on 16 vCPUs (AMD EPYC).", "ωB97X-D3(BJ) saddle search and vibrations, and single points in four functionals, in PySCF (28 atoms): 27,268 s on 16 vCPUs (Intel Xeon).", "ωB97X-D3(BJ) relaxation of a complex, its vibrations, and single points in four functionals, in PySCF, 2 runs (28 atoms): 5,232 to 5,891 s each on 16 vCPUs (AMD EPYC).", "CCSD(T) in a triple-zeta basis, and MP2 in that and a quadruple-zeta one, in PySCF, 2 runs (15 to 18 atoms): 3,466 to 4,569 s each on 32 vCPUs (AMD EPYC).", "CCSD(T) in a triple-zeta basis, and MP2 in that and a quadruple-zeta one, in PySCF, 2 runs (10 to 13 atoms): 258 to 398 s each on 8 vCPUs (AMD EPYC)."]}